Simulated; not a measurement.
{"reaction": "Ir(EtCp) + NH3 → IrH(EtCp)(NH2)", "what": "Oxidative addition in the gas: the metal inserts into the N–H bond of NH3.", "abbreviations": {"EtCp": "ethylcyclopentadienyl, C7H9"}, "about": "One reaction of two uncharged molecules in the gas. The first is a precursor for atomic layer or chemical vapour deposition, a fragment of one or the product of its earlier exchanges, and the other a co-reactant, etchant, by-product or radical that it may meet. Such reactions run where doses overlap, and are only analogues of those on a surface. The reaction was listed by rule, so the same pair may react faster in another way, and its molecules may never have been made. Each is taken as a monomer, though some, such as BH3 and many of Al's, dimerise. Formulas show which atoms are joined, and no multiple bonds.", "method": {"program": "PySCF 2.15.1, in Gaussian basis sets with density fitting. Elements beyond Kr have scalar-relativistic core potentials, and lighter ones no relativity.", "search": "The learned potential OrbMol-v2 searched each molecule's shapes, conformers and spins. It sought the path from random guesses with the bonds half made, and by drawing the free molecules together, and followed each saddle down on both sides. Isomers of one complex are taken to interconvert freely.", "structures": "The lowest few forms of each molecule and the lowest path's saddles were relaxed in ωB97X-D3(BJ), in def2-TZVP with def2-SVP on C and H. So were that path's intermediates, and the reactants' complex and the deepest one where the potential binds them by over 34 kJ/mol, in one whole spin. That functional also gave the harmonic vibrations (by finite differences), the dipoles, the Mayer bond orders and the Hirshfeld charges, whose free atoms are spherical, spin-restricted Hartree–Fock ones.", "energies": "Single points on those structures in def2-TZVPD, with no counterpoise correction. ωB97M-V is the main method, and each molecule has the spin that is lowest in it. Open shells are unrestricted, and so is a singlet saddle, pair's complex or molecule with a partly filled d shell, where ωB97X-D3(BJ) finds that lower. Those states were tested for stability only in that functional, from which the others start. The d⁰ molecules of Cr, Ru and Os were tested too, unless a doubt says otherwise, but are taken as open shells only where all four functionals prefer that by 8 kJ/mol or more, since exact exchange favours it. Other singlet molecules are restricted and untested. r²SCAN has no exact exchange, and usually puts barriers too low. Spin–orbit coupling is left out, but for the levels of free O, OH and halogen atoms, which are from separate first-order PBE0 runs in our DFT code.", "CCSD(T)": "On restricted Hartree–Fock orbitals with a frozen core, in def2-TZVPP, plus MP2's change on going to def2-QZVPP. It isn't extrapolated to a complete basis. Transition metals' outer s and p shells, and the d shells of Ga to Br and In to I, are correlated in these valence bases with no counterpoise correction, which overbinds their saddles and complexes (by up to 26 kJ/mol, or 39%, in a few tests in MP2).", "thermal_terms": "Ideal gases at 1 bar, of rigid rotors with unscaled harmonic vibrations, each in one conformer. The entropy of modes under about 100 cm⁻¹ is damped by Grimme's formula. All the methods share these terms.", "rates": "Transition-state theory from the free reactants over each saddle, with Eckart's tunnelling. That is in series with their meeting, as hard spheres 5 Å across, and with the products' parting, by detailed balance with such a meeting (or for a single product, with its falling apart at kT/h). They're forward rates, in the limit of high pressure, with any complex in a steady state. An error of 10 kJ/mol changes one eightfold at 300 °C. The shared entropies' error can be tenfold too, and isn't in the spread."}, "known_errors": ["Against measurements on small molecules, ωB97M-V missed three of our five marks. Its reaction enthalpies are off by 7 kJ/mol on average (8%) in 27 cases with no transition metal, which passed, and by 20 (24%) in 14 with one, which missed. Its 16 rates of abstraction are off threefold on average, which passed. Its 12 other rates are off twentyfold, and their changes between like cases by 106%, which missed. The worst are its only two of transition metals: Ti(NMe2)4 with NH3 is ten million times too slow, for no known reason, and Fe(CO)4 with H2, which changes spin, 20,000 times too fast. Its 20 activation energies are off by 7 kJ/mol (42%), which missed. In that order CCSD(T), which lacks that Ti case, is off by 6%, 16%, elevenfold, eightfold and 21%. Four more cases have no calculated rate. Nearly all the rates are of silanes and germanes, and none is of Mo, W, Ru, Rh or Ir, nor of an exchange between centres, a silylation, an addition to an oxo or a transfer of O.", "In 47 random cases with a rate, most of them small, a separate search from other random starts gave one over ten times higher in 1 (2%), by 300,000 times, and over ten times lower in 2.", "DFT refines only the potential's lowest saddle for a stage, unless that fails. "], "molecules": {"Ir(EtCp)": {"spin": "triplet", "other_spins_over_it_kJ_mol": {"singlet": {"ωB97M-V": 31.9, "PW6B95-D3(BJ)": 19.2, "PBE0-D3(BJ)": 24.8, "r²SCAN-D4": 25.7}}, "charges_e": ["Ir +0.04"], "dipole_D": 0.47, "symmetry_number": 1}, "NH3": {"spin": "singlet", "reacting_bonds": ["N–H 1.01 Å, order 1.00"], "charges_e": ["N -0.33"], "dipole_D": 1.7, "symmetry_number": 3}, "IrH(EtCp)(NH2)": {"spin": "singlet", "reacting_bonds": ["Ir–N 1.90 Å, order 1.21", "Ir–H 1.60 Å, order 0.94"], "charges_e": ["Ir +0.11"], "dipole_D": 2.34, "symmetry_number": 1}}, "the_parted_bond_in_the_product": "N–H 2.34 Å, order 0.00", "reaction_enthalpy_at_298_K_kJ_mol": {"ωB97M-V": -293.6, "PW6B95-D3(BJ)": -293.9, "PBE0-D3(BJ)": -298.0, "r²SCAN-D4": -306.1, "CCSD(T)": -316.8, "range": "23.2 kJ/mol, 8% of their mean size", "signs": "agree"}, "of_which_zero_point_kJ_mol": 7.8, "reaction_entropy_at_298_K_J_mol_K": -176.0, "ωB97M-V_reaction_free_energy_at_1_bar_kJ_mol": {"100 °C": -227.7, "200 °C": -209.8, "300 °C": -192.0, "400 °C": -174.4}, "paths": [{"whole_spin": "singlet", "tries": 104, "path": "The lowest found. A lower one may exist.", "stages": [{"saddle_between": "the reactants' complex and the product, by descents on the potential, whose saddle is like this one", "imaginary_mode_cm-1": "1263i", "enthalpy_over_the_free_reactants_at_298_K_kJ_mol": {"ωB97M-V": -73.9, "PW6B95-D3(BJ)": -79.1, "PBE0-D3(BJ)": -84.3, "r²SCAN-D4": -90.5, "CCSD(T)": -100.7, "range": "26.8 kJ/mol, 31% of their mean size", "signs": "agree"}, "of_which_zero_point_kJ_mol": -0.8, "entropy_at_298_K_J_mol_K": -170.9, "parting": ["N–H 1.29 Å, order 0.47"], "forming": ["Ir–N 2.02 Å, order 0.65", "Ir–H 1.71 Å, order 0.54"], "charge_on_the_first_reactants_atoms_e": -0.06, "structure_Å": "Ir 0.00 0.00 0.00; C 1.16 -0.90 3.34; H 1.39 -1.55 2.49; H 1.96 -0.15 3.42; H 1.19 -1.52 4.26; C -0.21 -0.25 3.17; H -0.46 0.34 4.07; H -0.99 -1.03 3.09; C -0.32 0.66 1.97; C 0.58 1.81 1.71; H 1.53 1.99 2.22; C 0.09 2.48 0.63; H 0.57 3.31 0.11; C -1.15 1.81 0.19; H -1.80 2.19 -0.60; C -1.52 0.84 1.17; H -2.47 0.34 1.29; N 1.32 -1.43 -0.51; H 1.21 -2.14 -1.22; H 2.21 -1.53 -0.02; H 0.20 -1.70 0.07"}]}, {"whole_spin": "triplet", "tries": 208, "path": "The lowest found. A lower one may exist.", "stages": [{"saddle_between": "the reactants' complex and the product, by descents on the potential, whose saddle is like this one", "imaginary_mode_cm-1": "1319i", "enthalpy_over_the_free_reactants_at_298_K_kJ_mol": {"ωB97M-V": -67.6, "PW6B95-D3(BJ)": -69.1, "PBE0-D3(BJ)": -79.0, "r²SCAN-D4": -89.2, "range": "21.6 kJ/mol, 28% of their mean size", "signs": "agree"}, "of_which_zero_point_kJ_mol": -3.6, "entropy_at_298_K_J_mol_K": -156.3, "parting": ["N–H 1.40 Å, order 0.40"], "forming": ["Ir–N 2.02 Å, order 0.72", "Ir–H 1.69 Å, order 0.59"], "charge_on_the_first_reactants_atoms_e": -0.06, "spin_on_them": 1.62, "structure_Å": "Ir 0.00 0.00 0.00; C 0.88 -3.21 -1.87; H 1.62 -2.64 -1.29; H 1.40 -3.79 -2.65; H 0.41 -3.94 -1.18; C -0.16 -2.28 -2.48; H -0.89 -2.87 -3.06; H 0.32 -1.60 -3.19; C -0.92 -1.45 -1.48; C -1.38 -0.10 -1.69; H -1.25 0.47 -2.61; C -2.12 0.31 -0.53; H -2.63 1.26 -0.40; C -2.11 -0.78 0.40; H -2.57 -0.78 1.38; C -1.37 -1.86 -0.19; H -1.18 -2.82 0.28; N 1.69 -0.06 1.10; H 2.25 0.77 1.28; H 2.17 -0.90 1.39; H 1.66 -0.12 -0.30"}], "lowest_complexes_found": [{"what": "the reactants' complex", "enthalpy_over_the_free_reactants_at_298_K_kJ_mol": {"ωB97M-V": -156.1, "PW6B95-D3(BJ)": -149.1, "PBE0-D3(BJ)": -157.0, "r²SCAN-D4": -155.9, "range": "7.9 kJ/mol, 5% of their mean size", "signs": "agree"}, "entropy_at_298_K_J_mol_K": -144.4, "parting": ["N–H 1.02 Å, order 0.96"], "forming": ["Ir–N 2.14 Å, order 0.52", "Ir–H 2.67 Å, order 0.00"], "charge_on_the_first_reactants_atoms_e": -0.27, "spin_on_them": 1.92}]}], "rates": {"whole_spin": "triplet", "°C": [100, 200, 300, 400], "log10_rate_constant_cm3_per_molecule_and_s": {"ωB97M-V": [-9.3, -9.2, -9.2, -9.3], "PW6B95-D3(BJ)": [-9.3, -9.2, -9.2, -9.3], "PBE0-D3(BJ)": [-9.3, -9.2, -9.2, -9.2], "r²SCAN-D4": [-9.3, -9.2, -9.2, -9.1], "range": [0.0, 0.0, 0.0, 0.2]}, "ωB97M-V_log10_chance_per_collision": [0.0, 0.0, 0.0, -0.2], "ωB97M-V_limited_at_300_°C_by": "the reactants' meeting, so this is only a ceiling, and the need to line up can make the real rate far lower", "ωB97M-V_tunnelling_factor_at_the_highest_saddle": [1.0, 1.0, 1.0, 1.0]}, "doubts": ["A single product has to lose its energy in collisions, so at a reactor's low pressure the rate can be far lower, or the product may fall apart in another way.", "An open 5d shell has strong spin–orbit coupling, which is left out, and can move these energies by tens of kJ/mol.", "Some of these results are doubtful; see the notes after them."], "notes_on_the_results": {"doubts": ["The rate is the triplet path's, which the products in their lowest spins can reach only by a change of spin. That crossing wasn't calculated, and can make it far slower, unless they can first form in that spin at little cost.", "Its highest saddle lies below the free reactants in electronic energy, where transition-state theory overstates the rate. No barrier was sought on the way into the complex before it."]}, "run_times": ["search over shapes, conformers and spins, with the learned potential OrbMol-v2, 3 runs (4 to 21 atoms): 12 to 153 s each on 4 vCPUs (AMD EPYC).", "ωB97X-D3(BJ) relaxations and vibrations, and single points in four functionals, in PySCF (17 atoms): 2,548 s on 16 vCPUs (AMD EPYC).", "ωB97X-D3(BJ) relaxations and vibrations, and single points in four functionals, in PySCF (4 atoms): 16 s on 4 vCPUs (AMD EPYC).", "ωB97X-D3(BJ) relaxations and vibrations, and single points in four functionals, in PySCF (21 atoms): 2,246 s on 8 vCPUs (AMD EPYC).", "search for a reaction's path, with the learned potential OrbMol-v2, 3 runs (21 atoms): 518 to 730 s each on 16 vCPUs (AMD EPYC).", "ωB97X-D3(BJ) saddle search and vibrations, and single points in four functionals, in PySCF, 2 runs (21 atoms): 1,778 to 2,971 s each on 8 vCPUs (AMD EPYC, Intel Xeon).", "CCSD(T) in a triple-zeta basis, and MP2 in that and a quadruple-zeta one, in PySCF, 3 runs (17 to 21 atoms): 6,260 to 21,316 s each on 32 vCPUs (AMD EPYC, Intel Xeon).", "ωB97X-D3(BJ) relaxation of a complex, its vibrations, and single points in four functionals, in PySCF (21 atoms): 2,808 s on 8 vCPUs (AMD EPYC).", "CCSD(T) in a triple-zeta basis, and MP2 in that and a quadruple-zeta one, in PySCF (4 atoms): 8 s on 4 vCPUs (AMD EPYC)."]}